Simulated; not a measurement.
{"formula": "Ni6GaGe", "space_group": "Fm-3m", "property": "magnetocrystalline anisotropy and orbital moments", "method": {"name": "r²SCAN with spin–orbit coupling, by second variation with a local stand-in for r²SCAN's exchange–correlation kernel in the spins' response", "program": "dft", "known_error": "We haven't tested its orbital moments against measurements."}, "notes": ["Orbital moments are means over a site's atoms, within atomic spheres, in second variation, and positive where parallel to the atom's spin.", "The finest k-mesh has 432 points, with 60 empty bands and a smearing of 0.1 eV."], "caution": "The crystal's structure or ground state is in some doubt; see the notes after the results.", "structure": {"cell": {"a": 7.07}, "sites": [["Ni", "24d", 0, 0.25, 0.25], ["Ga", "4a", 0, 0, 0], ["Ge", "4b", 0.5, 0.5, 0.5]], "relaxed_in": "r²SCAN", "starting_structure": "a guess, made by putting other elements into another crystal's structure, and relaxing or resizing it with learned potentials"}, "values": {"anisotropy_constant_MJ_per_m3": null, "spin_magnetisation_T": 0.17, "orbital_moments_μB": {"spins along a": {"Ni": 0.014}}}, "ground_state": {"method": "r²SCAN", "program": "dft", "energy_above_hull_meV_per_atom": 1, "magnetic_order": "ferromagnetic"}, "notes_on_the_results": {"notes": ["Spin–orbit coupling is added to the collinear state by second variation. In r²SCAN the spin moments within atomic spheres are Ni 0.25 μB.", "The crystal and its order are cubic, so to second order in the coupling no direction is favoured. The fourth-order constant that is left isn't calculated. In a metal it is usually some hundredths of a MJ/m³, but can be much more where an atom has a large orbital moment.", "The remaining notes are on the crystal's structure and ground state.", "DFT often gives a metal weak moments that the real one lacks, so this one's may not be real."]}, "run_times": {"this_property": ["r²SCAN single point with force-theorem magnetic anisotropy (8 atoms, 432 k-points, spin-polarised): 43 s on 4 vCPUs (Intel Xeon)."]}}